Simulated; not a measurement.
{"formula": "Sc5Bi3S", "space_group": "P6_3/mcm", "property": "magnetic ground state among collinear orders", "method": {"name": "r²SCAN", "program": "dft", "known_error": "On metals with no moment on V to Ni or in an f shell in our tests, it told rightly whether a magnet has a net moment or is an antiferromagnet in 4 of 7, gave moments to 7 of 18 that have no magnetic order, and made weak magnets' moments several times too large. Its competing phases and elements may have used one too. Put on one zero, their energies agreed within 0.13 meV per atom in nine of ten, but about one magnetic run in fifty ended in another state."}, "notes": ["The moments are spins alone, and a site's is that within a sphere whose radius is about 0.4 of its atom's shortest bond.", "A label such as Sc1 counts that element's sites, in the structure's order.", "The values with spin–orbit coupling rest on a further run, with no atom moved and the spins started along c. All the others leave it out."], "caution": "Some of these results are doubtful; see the notes after them.", "values": {"magnetic_order": "ferromagnetic", "kind_of_order_is_decided_in_this_method": false, "net_moment_μB_per_formula_unit": 1.21, "magnetisation_T": 0.07, "site_moments_μB": {"Sc1": 0.32, "Sc2": 0.07}, "spin_polarisation_at_fermi_level_percent": -18, "with_spin_orbit": {"sizes_of_spin_moments_μB": {"Sc": {"from": 0.03, "to": 0.28}}, "net_spin_moment_μB_per_formula_unit": 0.91}, "without_it_on_the_same_k_points": {"sizes_of_spin_moments_μB": {"Sc": {"from": 0.03, "to": 0.27}}, "net_spin_moment_μB_per_formula_unit": 0.87}, "list_of_orders": [{"order": "spins opposed in all of the Sc1–Sc1 pairs at 4.99 Å", "energy_meV_per_magnetic_atom": -1.6}, {"order": "spins opposed in 2/3 of the Sc1–Sc1 pairs at 4.99 Å", "energy_meV_per_magnetic_atom": -1.1}, {"order": "spins opposed in 1/3 of the Sc1–Sc1 pairs at 4.99 Å", "energy_meV_per_magnetic_atom": -0.8}, {"order": "parallel spins", "energy_meV_per_magnetic_atom": 0}]}, "structure": {"cell": {"a": 8.64, "c": 6.271}, "sites": [["Sc", "4d", "1/3", "2/3", 0], ["Sc", "6g", 0.2447, 0, 0.25], ["Bi", "6g", 0.6021, 0, 0.25], ["S", "2b", 0, 0, 0]], "relaxed_in": "r²SCAN", "starting_structure": "a guess, made by putting other elements into another crystal's structure, and relaxing or resizing it with learned potentials"}, "ground_state": {"method": "r²SCAN", "program": "dft", "energy_above_hull_meV_per_atom": 18}, "notes_on_the_results": {"notes": ["By their coarse meshes of k-points, the list's energies can be several meV off.", "The polarisation is averaged over about 0.1 eV, and is negative since it favours the minority spin.", "The magnetic order is undecided, since the lowest states are too close to rank with confidence. One of them has opposed spins and no net moment, and the values are for another. DFT often gives a metal weak moments that the real one lacks, so this one's may not be real.", "This is the lowest state found from 14 collinear starts. The list's distances and energies, per magnetic atom, are from rougher runs with fewer k-points, on the structure relaxed from parallel spins. With the full k-points, and relaxed only where that promised a gain, the best other state lies 2.2 meV per magnetic atom higher. The list leaves out the state without moments, which lies at +19.2. The atoms that count as magnetic here are 2/5 of the Sc.", "Its states at the Fermi level have no value with spin–orbit coupling, since the ground state and the further runs with it and without it don't all have the same net moment, which may or may not be the coupling's doing."]}}